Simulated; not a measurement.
{"formula": "Rh3PdSn4", "space_group": "Pm", "property": "Bader charges", "method": {"name": "r²SCAN, with Bader's analysis of the density", "program": "our DFT code", "known_error": "In our tests on over 100 crystals, our DFT code's and VASP's mean charges of an element differed by 0.01 e in the median, and by about 0.3 e at most, in perchlorates, where our DFT code's match a calculation with all the electrons."}, "notes": ["A Bader charge is not an oxidation state: in a salt it's usually smaller, and in an alloy it also counts how the atoms share the space.", "Our own script averages the atoms' charges, and gives any maximum of the density on a bond between two like atoms of a non-metal or metalloid to those atoms.", "Electrons between the atoms, as in an electride, count as an atom's unless the density has a maximum there.", "The values leave out spin–orbit coupling."], "values": {"mean_charges_e": {"Rh": -0.7, "Pd": -0.59, "Sn": 0.67}, "mean_basin_volumes_Å3": {"Rh": 19.2, "Pd": 19.2, "Sn": 18.5}}, "structure": {"cell": {"a": 5.827, "b": 3.938, "c": 6.581, "beta": 90.11}, "sites": [["Rh", "1a", 0, 0, 0], ["Rh", "1a", 0.4997, 0, 0.0739], ["Rh", "1b", 0.016, 0.5, 0.5802], ["Pd", "1b", 0.5184, 0.5, 0.4987], ["Sn", "1a", 0.2985, 0, 0.7033], ["Sn", "1a", 0.8129, 0, 0.373], ["Sn", "1b", 0.2104, 0.5, 0.1975], ["Sn", "1b", 0.7168, 0.5, 0.8835]], "relaxed_in": "r²SCAN", "starting_structure": "a guess, made by putting other elements into another crystal's structure, and relaxing or resizing it with learned potentials"}, "ground_state": {"method": "r²SCAN", "program": "our DFT code", "energy_above_hull_meV_per_atom": 0, "magnetic_order": "none"}, "run_times": {"this_property": ["Our DFT code, r²SCAN single point with Bader charges (8 atoms, 600 k-points): 21 s on 16 vCPUs (AMD EPYC)."]}}